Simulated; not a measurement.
{"subject": "Segregation of Zr to the Σ7 (0001) twist boundary of Ru (hcp)", "series": ["Guests at the Σ7 (0001) twist boundary of Ru (hcp), in which the guest changes", "Zr at the grain boundaries of Ru (hcp), in which the boundary changes", "Zr at the Σ7 (0001) twist boundary of hcp metals, in which the host changes"], "method": "Plane-wave PAW r²SCAN, at a cutoff of 450 eV, with no spin–orbit coupling, zero-point energy or entropy. The periodic cell has 252 sites and one guest for every 1.33 nm² of the boundary, 12.4 Å from its images. Its size is fixed, and its second boundary, whose atoms are held, is 12.9 Å away. The learned potential PET-MAD proposed forms at the boundary from 21 starts. r²SCAN relaxed 6 of those forms, mostly the likeliest to be lowest. The perfect crystal, in a cell of 96 sites, was searched likewise. The starts had the guest both on sites and in holes, and an atom that it replaces goes to the perfect crystal. A guest beside a vacancy wasn't tried, and a large one may lie lower there. Relaxations ran to 0.015 eV/Å, looser than the program's default, on 4 k-points with a Gaussian smearing of 0.25 eV. Each energy is a single point on 20 k-points, at a smearing of 0.15 eV, with a search for lower electronic states, extrapolated to no smearing. In those the program solves a few k-points and interpolates to the rest, which isn't its default, and the search's trials take a coarser mesh. The other cells' meshes are about as dense. The other methods are such single points on r²SCAN's lowest structures, scaled to their own volume of Ru: PBEsol (360 eV, lengths × 0.9954) and RPBE (360 eV, lengths × 1.0116). Neighbours are an element's atoms up to 1.25 times as far as its nearest. A segregation energy is a form's energy less that of the guest's lowest form in the perfect crystal, so a negative one means that the boundary binds it. Whether the guest would dissolve or precipitate isn't tested.", "known_errors": "In our tests on 14 cases in metals, twice the area moved the lowest segregation energy by 0.04 eV on average (6% of the mean size, and at most 0.20 eV), and the change in the work of separation by 0.05 eV on average (5% of the mean size, and at most 0.39 eV). Harder searches on other potentials found a form over 0.05 eV lower, in the bulk or at the boundary, in none of 40 random cases, and on the faces in 1 of 40.", "lab_check": "This sort missed its lab check, of segregation energies in metals. Differences between guests' enthalpies in one metal were off by 0.43 eV, or 139% of their measured size. The median of three of our higher-energy boundaries stood for a polycrystal. Ours is the lowest site's energy at 0 K, while a measurement is made hot, and averages over many sites.", "clean_boundary": {"method": "r²SCAN", "crystal": "hcp", "sigma": 7, "disorientation_deg": 21.79, "energy_J_m2": 1.159, "excess_volume_A": 0.14, "work_of_separation_J_m2": 4.52, "roomiest_hole_radius_A": 1.98, "roomiest_hole_radius_in_the_bulk_A": 1.89, "repeat_in_coincidence_cells": 1, "found_by": "A search of 5,149 trials on interatomic potentials, ranked by the learned PET-MAD, varied the grains' slide, the boundary's number of atoms and its repeat, at the crystal's composition. r²SCAN relaxed the lowest candidates, and this is the lowest of those that ended soundly, or the simplest that ties with it. Another form lies within 3% of its energy."}, "in_the_perfect_crystal": [{"form": "in place of Ru", "r²SCAN": {"site_without_the_guest": {"neighbours": "12 Ru at a mean 2.67 Å", "Voronoi_volume_A3": 13.5}, "guest_to_neighbours_A": {"Ru": [2.71, 2.71, 2.71, 2.71, 2.71, 2.71, 2.76, 2.76, 2.76, 2.76, 2.76, 2.77]}, "guest_Voronoi_volume_A3": 14.5, "largest_move_of_the_host_A": 0.07, "guest_Bader_charge_e": 1.58}}], "at_the_boundary": [{"form": "in place of Ru, 1.2 Å from the plane", "such_places_per_nm2": 13.54, "r²SCAN": {"site_without_the_guest": {"neighbours": "12 Ru at a mean 2.71 Å", "Voronoi_volume_A3": 14.0}, "guest_to_neighbours_A": {"Ru": [2.63, 2.73, 2.74, 2.75, 2.75, 2.76, 2.76, 2.77, 2.79, 2.81, 2.84, 3.08]}, "guest_Voronoi_volume_A3": 15.1, "largest_move_of_the_host_A": 0.12, "guest_Bader_charge_e": 1.58, "segregation_energy_eV": -0.63}}, {"form": "in place of Ru, 1.2 Å from the plane (the roomiest site)", "such_places_per_nm2": 13.54, "r²SCAN": {"site_without_the_guest": {"neighbours": "10 Ru at a mean 2.65 Å", "Voronoi_volume_A3": 14.1}, "guest_to_neighbours_A": {"Ru": [2.5, 2.68, 2.69, 2.73, 2.74, 2.81, 2.82, 2.84, 2.84, 2.85, 3.01]}, "guest_Voronoi_volume_A3": 15.3, "largest_move_of_the_host_A": 0.13, "guest_Bader_charge_e": 1.56, "segregation_energy_eV": -0.62}}, {"form": "in place of Ru, 1.1 Å from the plane", "such_places_per_nm2": 4.51, "r²SCAN": {"site_without_the_guest": {"neighbours": "12 Ru at a mean 2.69 Å", "Voronoi_volume_A3": 13.8}, "guest_to_neighbours_A": {"Ru": [2.75, 2.75, 2.75, 2.76, 2.76, 2.76, 2.76, 2.77, 2.77, 2.78, 2.78, 2.78]}, "guest_Voronoi_volume_A3": 14.9, "largest_move_of_the_host_A": 0.11, "guest_Bader_charge_e": 1.58, "segregation_energy_eV": -0.51}}, {"form": "in place of Ru, 3.3 Å from the plane", "such_places_per_nm2": 13.54, "r²SCAN": {"site_without_the_guest": {"neighbours": "12 Ru at a mean 2.66 Å", "Voronoi_volume_A3": 13.4}, "guest_to_neighbours_A": {"Ru": [2.67, 2.72, 2.74, 2.74, 2.74, 2.74, 2.75, 2.75, 2.75, 2.76, 2.76, 2.79]}, "guest_Voronoi_volume_A3": 14.6, "largest_move_of_the_host_A": 0.16, "guest_Bader_charge_e": 1.58, "segregation_energy_eV": -0.03}}, {"form": "in place of Ru, 3.3 Å from the plane (the tightest site)", "such_places_per_nm2": 4.51, "r²SCAN": {"site_without_the_guest": {"neighbours": "12 Ru at a mean 2.66 Å", "Voronoi_volume_A3": 13.3}, "guest_to_neighbours_A": {"Ru": [2.7, 2.7, 2.7, 2.7, 2.71, 2.71, 2.74, 2.74, 2.74, 2.75, 2.75, 2.75]}, "guest_Voronoi_volume_A3": 14.3, "largest_move_of_the_host_A": 0.09, "guest_Bader_charge_e": 1.57, "segregation_energy_eV": 0.01}}, {"form": "in place of Ru, 3.2 Å from the plane", "such_places_per_nm2": 13.54, "r²SCAN": {"site_without_the_guest": {"neighbours": "12 Ru at a mean 2.67 Å", "Voronoi_volume_A3": 13.4}, "guest_to_neighbours_A": {"Ru": [2.63, 2.69, 2.73, 2.73, 2.75, 2.75, 2.75, 2.75, 2.75, 2.76, 2.77, 2.79]}, "guest_Voronoi_volume_A3": 14.5, "largest_move_of_the_host_A": 0.19, "guest_Bader_charge_e": 1.58, "segregation_energy_eV": 0.08}}], "lowest_form": {"segregation_energy_eV": {"r²SCAN": -0.63, "PBEsol": -0.64, "RPBE": -0.58}, "agreement": "The methods agree on the sign. In r²SCAN, PBEsol and RPBE the boundary binds the guest. They span 0.06 eV, or 9% of the largest."}, "cohesion": {"method": "The cell is parted at the weakest cut that was found for the clean boundary (others may be as weak) by 13 Å of vacuum, with a dipole correction, and relaxed. The change in the work of separation is the guest's energy on the faces less that in its lowest form at the boundary (Rice and Wang's measure), so a positive one strengthens it and a negative one embrittles it. This is ideal brittle parting, with no plasticity, and it matters only as far as the guest gathers there. r²SCAN relaxed 1 of the potential's forms on the faces.", "lab_check": "This sort passed its lab check, of the sign of a guest's effect on cohesion in metals. Most of those measurements are loose, and the size of the change is unchecked.", "with_the_guest_in_its_lowest_form_on_or_just_under_either_face": {"form": "in place of Ru, 0.4 Å beyond the outermost plane of a face", "r²SCAN": {"site_without_the_guest": {"neighbours": "9 Ru at a mean 2.66 Å"}, "guest_off_that_site_A": 0.37, "guest_to_neighbours_A": {"Ru": [2.81, 2.81, 2.82, 2.82, 2.82, 2.82, 2.86, 2.86, 2.87]}, "largest_move_of_the_host_A": 0.11, "guest_Bader_charge_e": 1.52, "change_in_work_function_eV": -0.13, "segregation_energy_eV": -1.49}, "change_in_work_of_separation_eV_per_guest": {"r²SCAN": -0.85, "PBEsol": -0.91, "RPBE": -0.69}, "at_this_coverage": {"r²SCAN": {"J_m2": -0.1, "percent_of_the_clean_work": -2.3}}, "agreement": "The methods agree on the sign. In r²SCAN, PBEsol and RPBE it lowers the work of separation of the boundary. They span 0.22 eV, or 24% of the largest."}, "with_the_guest_left_where_that_cut_finds_it": "the same form"}, "structure": {"about": "The lowest form at the boundary, relaxed in r²SCAN, in Å, from the guest outwards. The boundary is normal to z.", "cell": [[12.392, 0.0, 0.0], [-6.196, 10.732, 0.0], [0.0, 0.0, 25.844]], "atoms": "Zr 0.00 0.00 0.00; Ru -1.29 -0.09 2.29; Ru 1.78 2.07 -0.10; Ru 1.46 0.49 -2.27; Ru 1.53 0.48 2.23; Ru -1.82 -2.06 -0.14; Ru -1.24 1.01 -2.25; Ru 2.71 -0.53 -0.08; Ru -0.32 -1.59 -2.25; Ru -1.02 2.59 -0.13; Ru -2.76 0.50 -0.04; Ru 0.93 -2.69 -0.11; Ru 0.54 -2.03 2.25; Ru -0.23 2.47 2.21; Ru 0.55 3.01 -2.20; Ru 2.33 -2.06 -2.19; Ru -2.98 -1.04 -2.20; Ru -2.13 -2.64 2.26; Ru -2.96 1.99 2.20; Ru 3.24 -1.58 2.22; Ru -0.03 -0.03 -4.32; Ru -0.02 0.97 4.32; Ru 2.34 3.04 2.22; Ru -3.87 -0.54 2.21; Ru 0.90 4.53 -0.14; Ru 3.21 2.53 -2.22; Ru 4.09 -0.02 -2.22; Ru 3.52 -3.10 -0.04; Ru 4.42 1.57 -0.15; Ru -3.57 3.05 -0.12; Ru -3.86 1.51 -2.22; Ru -0.92 -1.59 4.34; Ru -2.12 3.58 -2.23; Ru 0.55 -4.14 -2.22; Ru -2.11 -3.60 -2.22; Ru 4.07 0.93 2.24; Ru -0.99 -4.64 -0.15; Ru -4.48 -1.56 -0.10; Ru 1.76 -1.08 4.33; Ru 1.74 2.02 -4.35; Ru 2.63 -0.55 -4.35; Ru -0.92 2.54 -4.36; Ru -2.70 0.47 -4.34; Ru 0.86 -2.59 -4.36; Ru -2.68 0.47 4.37; Ru -1.81 -2.07 -4.37; Ru -0.25 -4.65 2.23; Ru 2.33 -4.12 2.20; Ru 2.64 1.50 4.33; Ru 5.24 -1.07 -0.16; Ru 3.52 4.06 -0.05; Ru -5.31 0.95 -0.16; Ru 1.72 -5.15 -0.12; Ru -3.57 -4.10 -0.12; Ru -2.13 4.49 2.23; Ru -1.78 5.16 -0.15; Ru -1.78 3.00 4.30; Ru 0.55 5.12 2.24; Ru 0.87 3.54 4.31; Ru 0.88 -3.61 4.32; Ru -3.58 -2.09 4.32; Ru 2.34 5.08 -2.22; Ru 3.20 -4.62 -2.22; Ru 4.98 -2.60 -2.21; Ru -5.64 -0.56 -2.22; Ru 4.41 -0.57 4.31; Ru -1.78 -4.16 4.31; Ru -5.64 1.55 2.23; Ru -2.95 -5.15 2.20; Ru 0.86 4.56 -4.34; Ru 3.50 -3.09 -4.31; Ru 4.40 1.51 -4.35; Ru -3.58 3.04 -4.35; Ru -4.45 -1.56 -4.33; Ru 3.52 -3.12 4.35; Ru -0.92 -4.63 -4.35; Ru 5.93 -1.09 2.24; Ru -1.20 -0.05 6.44; Ru 4.99 -3.65 2.21; Ru -4.75 4.04 2.14; Ru 1.45 0.46 6.43; Ru -4.75 4.06 -2.26; Ru -4.44 2.52 4.31; Ru -0.32 -1.57 -6.49; Ru -1.21 0.99 -6.50; Ru 1.45 0.48 -6.51; Ru 0.57 -2.09 6.45; Ru -5.33 -0.03 4.30; Ru 3.51 4.06 -4.33; Ru 3.52 4.05 4.35; Ru 5.27 -1.06 -4.35; Ru -0.31 2.51 6.44; Ru -1.80 5.09 -4.35; Ru 1.74 -5.14 -4.34; Ru -5.34 0.99 -4.36; Ru -3.58 -4.12 -4.34; Ru 6.17 -3.62 -0.11; Ru -6.22 3.54 -0.12; Ru -6.51 2.02 -2.22; Ru 0.56 3.03 -6.48; Ru 2.33 -2.08 -6.49; Ru -2.98 -1.05 -6.49; Ru -2.10 -2.61 6.45; Ru -2.98 2.00 6.43; Ru 3.22 -1.58 6.44; Ru 2.34 3.02 6.43; Ru -3.86 -0.56 6.44; Ru -3.57 5.06 4.30; Ru 4.10 -0.03 -6.49; Ru 3.21 2.52 -6.50; Ru -2.10 3.55 -6.49; Ru 4.11 0.97 6.45; Ru -3.87 1.50 -6.50; Ru 0.56 -4.13 -6.49; Ru -2.10 -3.61 -6.49; Ru -0.31 -4.65 6.45; Ru 6.17 -2.61 4.31; Ru 2.34 -4.14 6.43; Ru 5.89 -5.14 -2.21; Ru -2.09 4.55 6.44; Ru 0.56 5.07 6.44; Ru 6.16 -3.61 -4.34; Ru -6.23 3.55 -4.35; Ru -7.41 3.52 2.20; Ru 7.65 -3.12 2.14; Ru 5.27 -5.16 4.30; Ru 7.64 -3.09 -2.26; Ru -7.11 2.00 4.31; Ru 2.33 5.08 -6.50; Ru 4.99 -2.59 -6.50; Ru 3.21 -4.63 -6.50; Ru -0.03 -0.03 -8.61; Ru -5.64 -0.55 -6.49; Ru -0.02 0.98 8.59; Ru -5.63 1.49 6.44; Ru -2.98 -5.16 6.43; Ru -0.92 -1.58 8.58; Ru 5.88 -1.07 6.44; Ru -6.22 4.54 4.30; Ru 1.75 -1.06 8.59; Ru 4.99 -3.62 6.43; Ru -4.74 4.04 6.41; Ru -7.41 4.56 -2.22; Ru -2.68 0.48 -8.58; Ru 1.75 2.00 -8.62; Ru 2.62 -0.55 -8.62; Ru -4.75 4.06 -6.52; Ru -2.68 0.47 8.61; Ru -0.93 2.52 -8.62; Ru -1.79 -2.06 -8.62; Ru 0.87 -2.61 -8.62; Ru 2.63 1.49 8.59; Ru -1.79 3.02 8.58; Ru 0.86 3.54 8.58; Ru 0.87 -3.62 8.58; Ru -6.51 2.01 -6.49; Ru -3.57 -2.09 8.59; Ru 4.40 -0.56 8.58; Ru -1.79 -4.14 8.58; Ru 3.51 -3.10 -8.58; Ru 0.87 4.55 -8.62; Ru 4.40 1.51 -8.62; Ru 3.52 -3.11 8.61; Ru -3.58 3.03 -8.62; Ru -4.45 -1.57 -8.62; Ru -0.93 -4.64 -8.62; Ru -4.45 2.51 8.59; Ru -5.33 -0.04 8.58; Ru 3.51 4.05 -8.58; Ru 3.52 4.04 8.61; Ru 5.88 -5.14 -6.49; Ru 5.26 -1.06 -8.62; Ru 7.95 -4.64 4.30; Ru -1.79 5.09 -8.62; Ru -5.33 0.97 -8.62; Ru 1.75 -5.15 -8.62; Ru -3.58 -4.13 -8.62; Ru -7.40 3.53 6.43; Ru 7.64 -3.11 6.42; Ru 7.64 -3.10 -6.52; Ru -3.57 5.07 8.59; Ru 1.45 0.47 10.68; Ru -1.21 -0.03 10.72; Ru -0.25 -1.56 -10.69; Ru -1.22 1.00 -10.72; Ru -7.41 4.56 -6.50; Ru 1.45 0.47 -10.78; Ru 6.17 -2.60 8.59; Ru 0.55 -2.07 10.72; Ru -0.30 2.51 10.72; Ru 0.54 2.96 -10.69; Ru 2.33 -2.10 -10.72; Ru -2.96 -1.06 -10.72; Ru 6.17 -3.60 -8.62; Ru -6.22 3.55 -8.62; Ru -2.10 -2.61 10.72; Ru 3.21 -1.58 10.72; Ru -2.99 2.00 10.71; Ru 5.28 -5.15 8.58; Ru -7.11 2.00 8.58; Ru 2.34 3.02 10.72; Ru -3.85 -0.56 10.72; Ru 4.06 0.01 -10.69; Ru -2.14 -3.56 -10.69; Ru 3.24 2.52 -10.72; Ru -2.14 3.59 -10.69; Ru -3.87 1.48 -10.72; Ru 0.54 -4.19 -10.69; Ru 4.09 0.96 10.72; Ru -6.22 4.55 8.59; Ru -0.30 -4.64 10.72; Ru 2.34 -4.13 10.72; Ru -2.10 4.54 10.72; Ru 0.55 5.09 10.72; Ru 2.33 5.06 -10.72; Ru 4.98 -2.58 -10.72; Ru -5.66 -0.62 -10.69; Ru 3.24 -4.64 -10.72; Ru -5.64 1.51 10.72; Ru -2.99 -5.16 10.72; Ru 5.89 -1.06 10.72; Ru 4.99 -3.61 10.71; Ru -4.75 4.05 10.67; Ru -4.75 4.05 -10.78; Ru 7.94 -4.64 8.59; Ru -6.45 2.02 -10.69; Ru -0.02 1.00 12.81; Ru -0.98 -1.56 12.78; Ru 1.73 -1.06 12.81; Ru -2.68 0.47 12.87; Ru 2.64 1.48 12.81; Ru -1.78 2.96 12.78; Ru 5.94 -5.13 -10.69; Ru 0.90 -3.56 12.78; Ru 0.90 3.59 12.78; Ru -3.56 -2.10 12.81; Ru 7.64 -3.11 10.67; Ru -7.40 3.55 10.71; Ru 4.42 -0.62 12.78; Ru -1.78 -4.19 12.78; Ru 7.64 -3.10 -10.78; Ru 3.51 -3.10 12.87; Ru -4.47 2.52 12.81; Ru -7.41 4.57 -10.72; Ru -5.29 0.01 12.78; Ru 3.51 4.05 12.87; Ru -3.56 5.06 12.81; Ru 6.18 -2.58 12.81; Ru 5.21 -5.13 12.78; Ru -7.18 2.02 12.78; Ru -6.21 4.57 12.81; Ru 7.92 -4.64 12.81"}, "run_times": ["relaxations with the learned potential PET-MAD, which propose the guest's sites, 3 runs (96 to 252 atoms): 101 to 419 s each on 16 vCPUs (AMD EPYC, Intel Xeon).", "r²SCAN relaxation, 4 runs (96 to 97 atoms): 79 to 1,320 s each on 8 vCPUs (AMD EPYC, Intel Xeon).", "r²SCAN single point, with a search for lower electronic states, in the DFT code, 2 runs (96 atoms): 659 to 694 s each on 8 vCPUs (AMD EPYC).", "PBEsol stresses of the perfect crystal, for its lattice, in the DFT code (2 atoms): 13 s on 16 vCPUs (AMD EPYC).", "PBEsol single point, with a search for lower electronic states, in the DFT code, 2 runs (96 atoms): 295 to 982 s each on 8 vCPUs (AMD EPYC, Intel Xeon).", "RPBE stresses of the perfect crystal, for its lattice, in the DFT code (2 atoms): 13 s on 16 vCPUs (AMD EPYC).", "RPBE single point, with a search for lower electronic states, in the DFT code, 2 runs (96 atoms): 255 to 483 s each on 8 vCPUs (AMD EPYC).", "r²SCAN relaxation, 7 runs (252 atoms): 683 to 1,166 s each on 16 vCPUs (AMD EPYC, AMD EPYC 9755, Intel Xeon).", "r²SCAN relaxation (252 atoms): 17 s on one H100.", "r²SCAN single point, with a search for lower electronic states, in the DFT code (252 atoms): 1,792 s on 32 vCPUs (AMD EPYC).", "r²SCAN single point, with a search for lower electronic states, in the DFT code, 7 runs (252 atoms): 84 to 156 s each on one H100.", "PBEsol single point, with a search for lower electronic states, in the DFT code, 2 runs (252 atoms): 54 to 60 s each on one H100.", "PBEsol single point, with a search for lower electronic states, in the DFT code, 2 runs (252 atoms): 43 to 59 s each on one H200.", "RPBE single point, with a search for lower electronic states, in the DFT code, 2 runs (252 atoms): 51 to 64 s each on one H100.", "RPBE single point, with a search for lower electronic states, in the DFT code, 2 runs (252 atoms): 46 to 59 s each on one H200.", "r²SCAN relaxation (252 atoms): 26 s on one H200.", "r²SCAN relaxation, 2 runs (252 atoms): 457 to 678 s each on 32 vCPUs (AMD EPYC, AMD EPYC 9755).", "r²SCAN single point, with a search for lower electronic states, in the DFT code (252 atoms): 132 s on one H200."]}